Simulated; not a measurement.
{"material": "Ibam Ba₂ZnSb₂(010) on I4/mmm Ca₄P₂O(001)", "family": "junctions of semiconductors and insulators", "design": {"substrate": "Ca4P2O", "film": "Ba2ZnSb2", "fit": 1}, "method": "One abrupt interface between two stoichiometric slabs in vacuum, at 0 K, with the film strained to the substrate. Indices are on the axes of each space group's standard setting. Each crystal was relaxed beforehand in r²SCAN+rVV10 in VASP. The learned potential PET-MAD ranked its faces and endings, and with D3 chose the arrangement, and but for magnetic metals and some other magnets set the film's thinning and inner displacements and each slab's far face, which DFT holds as they are. r²SCAN+rVV10 in our DFT code (PAW, 480 eV, dipole correction) relaxed up to 6 Å on each side of the interface, and the same atoms of each slab alone, for up to three pairs of endings. The values are those of the pair with the highest work of separation less the cost of its two cuts, which is the potential's less what the bare slabs gain in DFT. Band edges are those of the unstrained bulk crystals in HSE06, plus any spin–orbit shift from r²SCAN in VASP, lined up by the atoms' potentials in each slab's middle, and followed to the interface along any field there.", "check_against_measurements": {"summary": "The valence offsets were compared with published measurements on 103 pairs, whatever face was measured, and the conduction offsets on 40, many of them derived from measured gaps. They were 0.91 and 0.93 eV off (root mean square). Half of the valence offsets were within 0.38 eV, but 19 missed by over 1 eV, and the worst by 3.9 eV. Sorted afterwards, those with a face that is said to be made neutral by a partly filled plane, or with a warning of a field, did no better than predicting no change, and those with a gap of over 6 eV were about 1.2 eV off. The work and the dipole are unchecked. About a fifth of the library was added after this comparison: most of its magnets, ordered alloys and semimetals, every crystal of over 24 atoms, and those with Pr, Nd or a noble gas.", "properties": {"valence offset": {"bar": "missed, with a mean error in a change of 0.92 eV, against a bar of 0.35 and 1.76 for predicting no change", "least_change_taken_as_resolved": "0.95 eV"}, "conduction offset": {"bar": "missed, with a mean error in a change of 0.70 eV, against a bar of 0.35 and 1.42 for predicting no change", "least_change_taken_as_resolved": "0.95 eV"}}}, "known_limit": "Our DFT code often warns that a k-mesh, which is shifted off Γ, lacks the crystal's symmetry. For 107 bulk crystals with that warning, the HSE06 gaps were within 0.1 eV of VASP's. Its effect on the slabs is untested.", "warnings": ["Nothing tests how far the two crystals would react in time, or whether this interface could be grown. Other faces, endings or oxygen contents can give very different values."], "substrate": {"formula": "Ca4P2O", "space_group": "I4/mmm", "lattice_lengths_A": [4.483, 4.483, 15.008], "face": "(001)", "cells_in_the_ending": 1, "outer_planes_before_relaxing": "Ca, P at 0.6 Å, Ca₂O at 2.6 Å", "on_the_relaxed_bare_face": "each element's outermost atom lies at a depth of 0.0 Å for Ca, 0.4 Å for P and 2.4 Å for O", "hse06_gap_eV": 2.04, "r2scan_rvv10_gap_without_spin_orbit_coupling_eV": 1.58, "spin_orbit_coupling_included": false, "bare_ionisation_energy_eV": 3.97, "bare_electron_affinity_eV": 1.94}, "film": {"formula": "Ba2ZnSb2", "space_group": "Ibam", "lattice_lengths_A": [7.205, 14.174, 6.968], "face": "(010)", "cells_in_the_ending": 1, "outer_planes_before_relaxing": "Ba₂, Sb₂ at 0.4 Å, Zn₂ at 1.9 Å", "on_the_relaxed_bare_face": "each element's outermost atom lies at a depth of 0.0 Å for Ba, 0.3 Å for Sb and 1.9 Å for Zn", "note": "The lattice lengths are the unstrained crystal's, and the bare levels the strained film's.", "hse06_gap_eV": 0.62, "r2scan_rvv10_gap_without_spin_orbit_coupling_eV": 0.56, "spin_orbit_coupling_included": true, "bare_ionisation_energy_eV": 2.98, "bare_electron_affinity_eV": 2.37}, "fit": "2 cells of Ba₂ZnSb₂(010) on 5 of Ca₄P₂O(001), with [10-1] along [2-10], in 100.5 Å² and 185 atoms; the film is strained by +1.7% and −1.6% in the plane and +0.3% along its normal", "values": {"valence_offset_eV": 0.94, "conduction_offset_eV": -0.48, "work_of_separation_J_per_m2": 0.55, "shortest_distance_across_A": 3.27, "interface_dipole_eV": -0.06, "alignment": "straddling (type I), with the lower conduction edge in Ba₂ZnSb₂ and the higher valence edge in Ba₂ZnSb₂"}, "standard_errors": {}, "definitions": {"valence_offset_eV": "The film's valence edge less the substrate's.", "conduction_offset_eV": "The film's conduction edge less the substrate's.", "work_of_separation_J_per_m2": "The energy to part the interface into two relaxed slabs, with the film still strained.", "shortest_distance_across_A": "The shortest distance between an atom of the substrate and one of the film.", "interface_dipole_eV": "How far joining raises the film's levels against the substrate's, from where a common vacuum level puts them."}, "search": ["the learned potential PET-MAD, with D3's dispersion, relaxed 32 placings, and has a work of separation of 0.62 J/m² for this one", "Ca₄P₂O ends, before relaxing and in one cell of its face, in Ca, P at 0.6 Å, Ca₂O at 2.6 Å", "Ba₂ZnSb₂ ends, before relaxing and in one cell of its face, in Ba₂, Sb₂ at 0.4 Å, Zn₂ at 1.9 Å"], "other_endings": [], "bonding": "shortest distance across 3.27 Å (Sb–Ca, the film's atom first); contacts within 1.17 times their covalent radii and 0.7 Å of both atoms' shortest: Sb–Ca 4.0 per nm² at 3.27–3.37 Å, Ba–P 3.0 per nm² at 3.46–3.74 Å, Ba–Ca 6.0 per nm² at 3.48–3.95 Å", "structure": {"cell_A": [[4.483, 8.966, 0.0], [-8.966, 4.483, 0.0], [0.0, 0.0, 61.44]], "symbols": "Ca P Ca Ca O P Ca Ca P Ca Ca O P Ca Ca P Ca Ca O P Ca Ca P Ca Ca O P Ca Ca P Ca Ca O P Ca Ca P Ca Ca O P Ca Ca P Ca Ca O P Ca Ca P Ca Ca O P Ca Ca P Ca Ca O P Ca Ca P Ca Ca O P Ca Ca P Ca Ca O P Ca Ca P Ca Ca O P Ca Ca P Ca Ca O P Ca Ca P Ca Ca O P Ca Ca P Ca Ca O P Ca Ba Ba Sb Sb Zn Zn Sb Sb Ba Ba Ba Ba Sb Sb Zn Zn Sb Sb Ba Ba Ba Ba Sb Sb Zn Zn Sb Sb Ba Ba Ba Ba Sb Sb Zn Zn Sb Sb Ba Ba Ba Ba Sb Sb Zn Zn Sb Sb Ba Ba Ba Ba Sb Sb Zn Zn Sb Sb Ba Ba Ba Ba Sb Sb Zn Zn Sb Sb Ba Ba Ba Ba Sb Sb Zn Zn Sb Sb Ba Ba", "substrate_atoms": 105, "positions_from_the_learned_potential_A": [[-4.48, 4.49, 6.77], [-2.25, 6.72, 7.22], [-2.24, 4.48, 9.28], [-4.49, 6.72, 9.28], [-4.48, 4.48, 9.24], [-2.24, 6.72, 11.34], [-0.0, 8.97, 11.9], [-2.24, 6.72, 14.2], [-4.48, 4.48, 14.76], [-4.48, 6.72, 16.8], [-2.24, 4.48, 16.8], [-2.24, 6.72, 16.8], [-4.48, 4.48, 18.84], [-2.24, 6.72, 19.4], [-4.48, 4.48, 21.7], [-2.24, 6.72, 22.26], [-2.27, 4.5, 24.46], [-4.48, 6.69, 24.3], [-4.53, 4.46, 24.34], [-2.27, 6.72, 26.51], [0.58, 9.05, 26.92], [-4.48, 8.97, 6.77], [-2.25, 11.21, 7.22], [-2.24, 8.96, 9.28], [-4.49, 11.21, 9.28], [-4.48, 8.96, 9.24], [-2.24, 11.21, 11.34], [-4.48, 4.48, 11.9], [-2.24, 11.21, 14.2], [-4.48, 8.97, 14.76], [-4.48, 11.21, 16.8], [-2.24, 8.97, 16.8], [-2.24, 11.21, 16.8], [-4.48, 8.97, 18.84], [-2.24, 11.21, 19.4], [-4.48, 8.97, 21.7], [-2.24, 11.21, 22.26], [-2.21, 8.93, 24.48], [-4.44, 11.15, 24.34], [-4.49, 8.91, 24.36], [-2.31, 11.12, 26.38], [-5.03, 4.34, 26.91], [0.0, 0.01, 6.77], [-6.73, 6.72, 7.22], [-6.73, 4.48, 9.28], [-0.0, 2.24, 9.28], [4.48, 8.96, 9.24], [-6.72, 6.72, 11.34], [-4.48, 8.97, 11.9], [-6.72, 6.72, 14.2], [0.0, 0.0, 14.76], [0.0, 2.24, 16.8], [-6.72, 4.48, 16.8], [-6.72, 6.72, 16.8], [0.0, 0.0, 18.84], [-6.72, 6.72, 19.4], [-8.97, 4.48, 21.7], [-6.72, 6.72, 22.26], [-6.75, 4.49, 24.16], [-0.03, 2.3, 24.34], [-4.47, 13.44, 24.31], [-6.82, 6.68, 26.34], [-4.6, 8.67, 26.9], [0.0, 4.49, 6.77], [2.24, 6.72, 7.22], [2.24, 4.48, 9.28], [-0.0, 6.72, 9.28], [-0.0, 4.48, 9.24], [2.24, 6.72, 11.34], [4.48, 8.97, 11.9], [2.24, 6.72, 14.2], [0.0, 4.48, 14.76], [0.0, 6.72, 16.8], [-6.72, 8.97, 16.8], [2.24, 6.72, 16.8], [0.0, 4.48, 18.84], [2.24, 6.72, 19.4], [0.0, 4.48, 21.7], [2.24, 6.72, 22.26], [-6.72, 8.96, 24.29], [-0.01, 6.76, 24.27], [0.0, 4.54, 24.35], [2.34, 6.77, 26.35], [-8.92, 4.49, 26.68], [0.0, 8.97, 6.77], [-2.25, 2.24, 7.22], [2.24, 8.96, 9.28], [-0.0, 11.21, 9.28], [-0.0, 8.96, 9.24], [-2.24, 2.24, 11.34], [-0.0, 4.48, 11.9], [-2.24, 2.24, 14.2], [0.0, 8.97, 14.76], [-4.48, 2.24, 16.8], [2.24, 8.97, 16.8], [-2.24, 2.24, 16.8], [0.0, 8.97, 18.84], [-2.24, 2.24, 19.4], [0.0, 8.97, 21.7], [-2.24, 2.24, 22.26], [2.28, 8.98, 24.19], [0.0, 11.2, 24.33], [0.05, 8.97, 24.35], [-2.17, 2.3, 26.34], [0.06, 4.84, 26.89], [-6.53, 3.61, 54.67], [-4.82, 7.92, 54.67], [-1.48, 9.03, 54.32], [-5.39, 11.47, 54.32], [-3.44, 10.25, 52.75], [-2.32, 6.89, 52.75], [-4.27, 8.1, 51.24], [-2.61, 12.39, 51.24], [-3.76, 4.54, 50.82], [-0.88, 9.23, 50.82], [-4.24, 8.11, 47.65], [-2.64, 12.38, 47.65], [2.97, 6.79, 47.27], [-0.88, 9.21, 47.27], [-5.68, 5.76, 45.69], [2.17, 4.64, 45.71], [-6.49, 3.61, 44.13], [-4.88, 7.91, 44.13], [-1.52, 9.02, 43.76], [-3.12, 4.75, 43.76], [-6.48, 3.62, 40.54], [-4.88, 7.9, 40.54], [-1.51, 9.03, 40.16], [-5.36, 11.45, 40.16], [-3.43, 10.24, 38.58], [-2.32, 6.88, 38.6], [-4.24, 8.09, 37.02], [-2.63, 12.4, 37.02], [-3.76, 4.53, 36.65], [-0.88, 9.23, 36.65], [-4.23, 8.12, 33.52], [-2.62, 12.38, 33.43], [2.96, 6.79, 33.1], [-0.94, 9.25, 33.02], [-5.64, 5.75, 31.57], [2.17, 4.63, 31.61], [0.25, 5.77, 30.04], [-4.82, 7.98, 30.08], [-1.67, 9.1, 29.57], [-2.95, 4.85, 29.66], [0.19, 5.85, 54.67], [1.9, 10.16, 54.67], [0.76, 2.31, 54.32], [-3.15, 4.74, 54.32], [-1.19, 3.52, 52.75], [-0.07, 0.16, 52.75], [-2.02, 1.38, 51.24], [-0.37, 5.67, 51.24], [2.97, 6.78, 50.82], [-7.6, 6.99, 50.82], [-2.0, 1.38, 47.65], [-0.39, 5.66, 47.65], [-3.75, 4.55, 47.27], [-7.6, 6.97, 47.27], [1.05, 8.0, 45.69], [-4.56, 2.4, 45.71], [0.24, 5.85, 44.13], [1.85, 10.16, 44.13], [0.73, 2.29, 43.76], [-5.36, 11.47, 43.76], [0.24, 5.86, 40.54], [1.85, 10.14, 40.54], [0.73, 2.31, 40.16], [-3.12, 4.73, 40.16], [-1.19, 3.52, 38.58], [-0.08, 0.16, 38.6], [-2.0, 1.37, 37.02], [-0.39, 5.67, 37.02], [2.97, 6.78, 36.65], [-7.6, 6.99, 36.65], [-2.01, 1.36, 33.43], [-0.39, 5.65, 33.5], [-3.7, 4.52, 33.05], [-7.6, 6.96, 33.09], [1.0, 8.02, 31.54], [-4.53, 2.41, 31.44], [-6.42, 3.77, 29.9], [1.83, 10.01, 29.9], [0.88, 2.31, 29.58], [-5.48, 11.4, 29.61]], "relaxed_positions_A": [[-4.48, 4.49, 6.77], [-2.25, 6.72, 7.22], [-2.24, 4.48, 9.28], [-4.49, 6.72, 9.28], [-4.48, 4.48, 9.24], [-2.24, 6.72, 11.34], [0.0, 8.97, 11.9], [-2.24, 6.72, 14.2], [-4.48, 4.48, 14.76], [-4.48, 6.72, 16.8], [-2.24, 4.48, 16.8], [-2.24, 6.72, 16.8], [-4.48, 4.48, 18.84], [-2.24, 6.72, 19.4], [-4.48, 4.48, 21.7], [-2.24, 6.72, 22.26], [-2.27, 4.5, 24.46], [-4.48, 6.69, 24.3], [-4.53, 4.47, 24.35], [-2.27, 6.73, 26.51], [0.58, 9.06, 26.91], [-4.48, 8.97, 6.77], [-2.25, 11.21, 7.22], [-2.24, 8.96, 9.28], [-4.49, 11.21, 9.28], [-4.48, 8.96, 9.24], [-2.24, 11.21, 11.34], [-4.48, 4.48, 11.9], [-2.24, 11.21, 14.2], [-4.48, 8.97, 14.76], [-4.48, 11.21, 16.8], [-2.24, 8.97, 16.8], [-2.24, 11.21, 16.8], [-4.48, 8.97, 18.84], [-2.24, 11.21, 19.4], [-4.48, 8.97, 21.7], [-2.24, 11.21, 22.26], [-2.22, 8.94, 24.48], [-4.45, 11.16, 24.33], [-4.49, 8.92, 24.34], [-2.32, 11.13, 26.37], [-5.04, 4.36, 26.89], [0.0, 0.01, 6.77], [-6.73, 6.72, 7.22], [-6.73, 4.48, 9.28], [-0.0, 2.24, 9.28], [4.48, 8.96, 9.24], [-6.72, 6.72, 11.34], [-4.48, 8.97, 11.9], [-6.72, 6.72, 14.2], [0.0, 0.0, 14.76], [0.0, 2.24, 16.8], [-6.72, 4.48, 16.8], [-6.72, 6.72, 16.8], [0.0, 0.0, 18.84], [-6.72, 6.72, 19.4], [-8.97, 4.48, 21.7], [-6.72, 6.72, 22.26], [-6.75, 4.48, 24.16], [-0.03, 2.3, 24.34], [-4.48, 13.45, 24.3], [-6.82, 6.69, 26.34], [-4.61, 8.67, 26.9], [0.0, 4.49, 6.77], [2.24, 6.72, 7.22], [2.24, 4.48, 9.28], [-0.0, 6.72, 9.28], [-0.0, 4.48, 9.24], [2.24, 6.72, 11.34], [4.48, 8.97, 11.9], [2.24, 6.72, 14.2], [0.0, 4.48, 14.76], [0.0, 6.72, 16.8], [-6.72, 8.97, 16.8], [2.24, 6.72, 16.8], [0.0, 4.48, 18.84], [2.24, 6.72, 19.4], [0.0, 4.48, 21.7], [2.24, 6.72, 22.26], [-6.73, 8.97, 24.29], [-0.0, 6.76, 24.27], [0.0, 4.54, 24.35], [2.34, 6.77, 26.35], [-8.93, 4.49, 26.68], [0.0, 8.97, 6.77], [-2.25, 2.24, 7.22], [2.24, 8.96, 9.28], [-0.0, 11.21, 9.28], [-0.0, 8.96, 9.24], [-2.24, 2.24, 11.34], [0.0, 4.48, 11.9], [-2.24, 2.24, 14.2], [0.0, 8.97, 14.76], [-4.48, 2.24, 16.8], [2.24, 8.97, 16.8], [-2.24, 2.24, 16.8], [0.0, 8.97, 18.84], [-2.24, 2.24, 19.4], [0.0, 8.97, 21.7], [-2.24, 2.24, 22.26], [2.27, 8.98, 24.18], [0.0, 11.2, 24.32], [0.05, 8.98, 24.35], [-2.16, 2.3, 26.33], [0.06, 4.85, 26.89], [-6.53, 3.6, 54.72], [-4.82, 7.91, 54.72], [-1.48, 9.02, 54.36], [-5.38, 11.46, 54.36], [-3.43, 10.24, 52.8], [-2.31, 6.88, 52.8], [-4.26, 8.1, 51.29], [-2.61, 12.38, 51.28], [-3.75, 4.53, 50.86], [-0.87, 9.22, 50.86], [-4.23, 8.1, 47.69], [-2.63, 12.37, 47.69], [2.98, 6.78, 47.32], [-0.87, 9.2, 47.32], [-5.67, 5.75, 45.74], [2.17, 4.63, 45.76], [-6.48, 3.6, 44.18], [-4.87, 7.91, 44.18], [-1.51, 9.01, 43.8], [-3.12, 4.74, 43.8], [-6.48, 3.61, 40.58], [-4.87, 7.89, 40.58], [-1.5, 9.02, 40.21], [-5.36, 11.44, 40.21], [-3.43, 10.23, 38.63], [-2.31, 6.87, 38.65], [-4.24, 8.08, 37.07], [-2.63, 12.39, 37.07], [-3.75, 4.53, 36.69], [-0.87, 9.22, 36.69], [-4.25, 8.1, 33.53], [-2.61, 12.38, 33.45], [2.98, 6.79, 33.14], [-0.94, 9.24, 33.06], [-5.65, 5.74, 31.57], [2.17, 4.62, 31.63], [0.23, 5.74, 30.07], [-4.82, 7.98, 30.09], [-1.66, 9.08, 29.6], [-2.97, 4.83, 29.65], [0.2, 5.84, 54.72], [1.91, 10.15, 54.72], [0.76, 2.3, 54.36], [-3.14, 4.73, 54.36], [-1.19, 3.51, 52.8], [-0.07, 0.15, 52.8], [-2.02, 1.37, 51.29], [-0.36, 5.66, 51.28], [2.97, 6.77, 50.86], [-7.6, 6.98, 50.86], [-1.99, 1.37, 47.69], [-0.39, 5.65, 47.69], [-3.75, 4.54, 47.32], [-7.6, 6.96, 47.32], [1.05, 7.99, 45.74], [-4.55, 2.39, 45.76], [0.24, 5.84, 44.18], [1.85, 10.15, 44.18], [0.73, 2.28, 43.8], [-5.36, 11.46, 43.8], [0.25, 5.86, 40.58], [1.85, 10.13, 40.58], [0.74, 2.3, 40.21], [-3.12, 4.72, 40.21], [-1.19, 3.51, 38.63], [-0.07, 0.15, 38.65], [-2.0, 1.36, 37.07], [-0.39, 5.66, 37.07], [2.97, 6.77, 36.69], [-7.6, 6.98, 36.69], [-2.01, 1.35, 33.45], [-0.37, 5.65, 33.52], [-3.69, 4.52, 33.08], [-7.61, 6.95, 33.13], [1.01, 8.02, 31.55], [-4.53, 2.4, 31.48], [-6.43, 3.74, 29.89], [1.81, 10.0, 29.89], [0.88, 2.3, 29.6], [-5.5, 11.39, 29.62]], "largest_force_eV_per_A": 0.021}, "run_times": ["structure search with the learned potential PET-MAD and D3 (185 atoms): 274 s on 16 vCPUs (AMD EPYC).", "r²SCAN+rVV10 potentials and edges of a bulk crystal in our DFT code, 2 runs (7 to 10 atoms): 5 to 10 s each on 16 vCPUs (AMD EPYC).", "HSE06 band edges of a bulk crystal in our DFT code, 2 runs (7 to 10 atoms): 6 to 20 s each on 16 vCPUs (AMD EPYC).", "r²SCAN+rVV10 relaxation of a slab in our DFT code, 3 runs (80 to 185 atoms): 86 to 404 s each on 16 vCPUs (AMD EPYC).", "r²SCAN+rVV10 single point of a slab in our DFT code, 3 runs (80 to 185 atoms): 69 to 360 s each on 16 vCPUs (AMD EPYC, Intel Xeon)."]}